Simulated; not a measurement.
{"property": "nucleation of a metal on a surface: a small cluster, flat against heaped", "metal": "Zn", "atoms": 6, "substrate": "Al(111)", "series": ["Zn clusters on Al(111), by the number of atoms", "Clusters of 6 atoms on Al(111), by the metal", "Clusters of 6 Zn atoms, by the substrate"], "slab": "The slab was cut from the bulk crystal, and its lowest 32 atoms are held. Its cell has 64 atoms.", "method": "Plane-wave PAW DFT, with a dipole correction, a 3×3 k-mesh and 0.15 eV of Gaussian smearing, from which the energies are extrapolated to none. r²SCAN+rVV10 (cutoff 450 eV) chose the structures. RPBE (420 eV) and PBEsol (420 eV) relaxed those again wherever they give a value, with no wider search. Each of these has its own lattice constant. In the DFT code each final energy had a search for lower electronic states with collinear spins, which doesn't try every magnetic order. There is no spin–orbit, zero-point or thermal term, and no vibrations were calculated. The free atom is in each method's lowest state, which needn't be the real atom's.", "search": "The learned potentials PET-MAD-S v1.6.0 and PET-OMat-S v1.0.0 (with D3) relaxed 200 random, grown and altered starts, and any that split or came within 4.3 Å of its periodic image was dropped. r²SCAN+rVV10 at 450 eV on a 2×2 k-mesh shifted off Γ began to relax 20 of their low structures, and went on with 6, of which 4 had the full settings. A potential also chose some of the relaxations' steps, but every structure here ends on DFT's own forces (at most 0.06 eV/Å, or 0.08 in the other relaxed methods).", "definitions": "A cluster is heaped if an atom sits on top of others, or stands over 1.2 Å above one and clearly further from the slab, so an upright one counts. Any other is called flat, and can be tilted, puckered or even three-dimensional. Either may be a saddle. One under which a bond of the slab has parted counts apart, as reacted. Reactions, alloying and defects weren't searched for. But for their difference, the energies are of the lower of flat and heaped, and a positive binding is a gain.", "known_errors": "This method missed our own marks against measurements. In r²SCAN+rVV10, dimers' binding on metals had a median error of 47% (0.09 eV; always guessing the measured median gives 34%), too strong in 6 of 14, with the right sign in 10 of 11 changes over 0.1 eV. Lone atoms' binding, nearly all on metals, had a median error of 26% (0.53 eV; always guessing the measured median gives 15%), too strong in 21 of 26, with the right sign in 48 of 62 changes over 0.1 eV. Whether the flat cluster of six is the lower gave the observed wetting in 50 of 59 pairs, and wrongly said 'wets' in 9 and 'does not wet' in 0, while guessing that metals alone are wetted gets 50. No nitride, silica or passivated face was among these. A search of twice the effort from another seed, on 25 random pairs of this sort, ended over 0.1 eV lower for 8 of 129 structures and as much higher for 1 (by at most 1.2 eV, or 11% of that one's binding against free atoms). It found 6 forms that the first hadn't, and missed 3. With a denser mesh (and a metal one layer thicker) or a wider sheet, the binding per atom of 12 clusters of four against free atoms moved by at most 0.09 eV (2%). Heaped less flat moved by at most 0.11 eV (10% of its mean size), but for one case whose new search missed the lowest heap, by 2.0 eV.", "doubts": ["Some of these results are doubtful; see the notes after them."], "energies_eV": {"heaped less flat, for the whole cluster (positive if flat is lower)": {"r²SCAN+rVV10": 0.18, "RPBE": 0.14, "PBEsol": 0.18}, "binding per atom, against lone adatoms": {"r²SCAN+rVV10": 0.42, "RPBE": 0.22, "PBEsol": 0.38}, "binding of the last atom, against a lone adatom": {"r²SCAN+rVV10": 0.57, "RPBE": 0.29, "PBEsol": 0.49}, "energy per atom over the bulk metal": {"r²SCAN+rVV10": 0.31, "RPBE": 0.1, "PBEsol": 0.24}, "binding per atom, against free atoms": {"r²SCAN+rVV10": 1.38, "RPBE": 0.64, "PBEsol": 1.34}, "binding against two clusters, of 4 and 2 atoms": {"r²SCAN+rVV10": 0.77, "RPBE": 0.4, "PBEsol": 0.67}, "binding against two clusters, of 3 and 3 atoms": {"r²SCAN+rVV10": 0.78, "RPBE": 0.39, "PBEsol": 0.71}}, "agreement_on_the_sign": {"heaped less flat, for the whole cluster (positive if flat is lower)": "all 3 methods agree", "binding per atom, against lone adatoms": "all 3 methods agree"}, "structures_in_r²SCAN+rVV10": {"surface_cell_ang": [[11.28, 0.0], [5.64, 9.77]], "flat": {"shape": "planar", "raised_atoms": 0, "distances_between_neighbours_ang": [2.54, 2.54, 2.54, 2.54, 2.54, 2.54, 2.67, 2.67, 2.67], "each_atom's_nearest_in_the_slab_ang": ["Al 2.58, Al 2.58, Al 2.66", "Al 2.72, Al 2.72, Al 2.73", "Al 2.58, Al 2.58, Al 2.66", "Al 2.72, Al 2.72, Al 2.73", "Al 2.72, Al 2.72, Al 2.72", "Al 2.58, Al 2.58, Al 2.66"], "heights_over_the_clean_slab's_highest_atom_but_H_ang": [1.99, 2.06, 1.99, 2.06, 2.06, 1.99], "largest_move_of_a_slab_atom_but_H_ang": 0.18, "atoms'_Hirshfeld_moments_muB": [0.0, 0.0, 0.0, 0.0, 0.0, 0.0], "moment_of_the_cell_muB": 0.0, "work_function_eV": 4.18, "binding_within_the_cluster_lifted_off_and_frozen_eV": 1.61, "binding_of_that_frozen_cluster_to_the_slab_eV": 6.65, "distance_to_its_periodic_image_ang": 6.2, "atoms_from_its_middle_ang": ["Zn 2.54 -1.47 -0.03", "Zn 0.00 -1.54 0.03", "Zn -2.54 -1.47 -0.04", "Zn -1.34 0.77 0.04", "Zn 1.34 0.77 0.04", "Zn 0.00 2.93 -0.03"], "nearest_slab_atoms_ang": ["Al -1.38 -2.54 -2.08", "Al -2.89 0.07 -2.08", "Al 1.51 2.47 -2.08", "Al 2.89 0.07 -2.08", "Al 1.38 -2.54 -2.08", "Al -1.51 2.47 -2.08", "Al 0.00 4.89 -1.84", "Al 4.23 -2.44 -1.84", "Al -4.23 -2.44 -1.85", "Al 0.00 0.00 -2.21"]}, "heaped": {"shape": "three-dimensional", "raised_atoms": 1, "distances_between_neighbours_ang": [2.46, 2.49, 2.49, 2.57, 2.57, 2.61, 2.61, 2.61, 2.75, 2.75], "each_atom's_nearest_in_the_slab_ang": ["Al 2.58, Al 2.67, Al 2.68", "Al 2.58, Al 2.66, Al 2.69", "Al 3.35", "Al 2.60, Al 2.65, Al 2.65", "Al 2.56, Al 2.66, Al 2.80", "Al 2.56, Al 2.65, Al 2.82"], "heights_over_the_clean_slab's_highest_atom_but_H_ang": [2.02, 2.02, 3.09, 1.95, 2.02, 2.02], "largest_move_of_a_slab_atom_but_H_ang": 0.22, "atoms'_Hirshfeld_moments_muB": [0.0, 0.0, 0.0, 0.0, 0.0, 0.0], "moment_of_the_cell_muB": 0.0, "work_function_eV": 4.14, "binding_within_the_cluster_lifted_off_and_frozen_eV": 1.73, "binding_of_that_frozen_cluster_to_the_slab_eV": 6.35, "distance_to_its_periodic_image_ang": 6.8, "atoms_from_its_middle_ang": ["Zn 2.20 0.24 -0.17", "Zn 0.89 -2.02 -0.17", "Zn -0.04 0.02 0.90", "Zn -1.93 1.12 -0.24", "Zn -1.69 -1.63 -0.17", "Zn 0.57 2.27 -0.16"], "nearest_slab_atoms_ang": ["Al -0.68 2.03 -2.39", "Al -2.09 -0.42 -2.39", "Al 3.68 -0.49 -2.15", "Al 2.28 -2.92 -2.15", "Al -3.48 2.02 -2.10", "Al 2.29 2.00 -2.17", "Al -0.58 -2.97 -2.17", "Al 0.74 -0.41 -2.32", "Al -3.40 -2.89 -1.99", "Al 0.81 4.40 -1.99"]}}, "lone_adatom": {"binding_against_the_free_atom_eV": {"r²SCAN+rVV10": 0.95, "RPBE": 0.42, "PBEsol": 0.96}, "in_r²SCAN+rVV10": {"each_atom's_nearest_in_the_slab_ang": ["Al 2.61, Al 2.61, Al 2.61"], "heights_over_the_clean_slab's_highest_atom_but_H_ang": [1.98], "largest_move_of_a_slab_atom_but_H_ang": 0.06, "atoms'_Hirshfeld_moments_muB": [0.0], "moment_of_the_cell_muB": 0.0, "work_function_eV": 4.18}}, "free_atom's_unpaired_electrons": {"r²SCAN+rVV10": 0.0, "RPBE": 0.0, "PBEsol": 0.0}, "bulk_metal_cohesive_energy_eV": {"r²SCAN+rVV10": 1.69, "RPBE": 0.74, "PBEsol": 1.58}, "clean_slab_in_r²SCAN+rVV10": {"work_function_eV": 4.14}, "other_runs": "Those of the lone adatom, the clean slab and the other references are in this pair's record of two atoms, and each smaller cluster's in its own.", "notes_on_the_results": {"doubts": ["With 5 and 6 Zn a learned potential gave a lower structure that came too near its periodic image, such as an endless chain, so a larger cell may hold a lower and longer shape."]}, "run_times": ["search for a cluster's structures on the learned potential PET-MAD-S v1.6.0 (70 atoms): 494 s on 8 vCPUs (AMD EPYC).", "search for a cluster's structures on the learned potential PET-OMat-S v1.0.0 (70 atoms): 244 s on 8 vCPUs (AMD EPYC).", "r²SCAN+rVV10 points of a first look at a cluster (first steps chosen on PET-MAD-S v1.6.0, corrected to them), in the DFT code, 8 runs (70 atoms): 16 to 34 s each on one H100.", "r²SCAN+rVV10 points of a first look at a cluster (first steps chosen on PET-OMat-S v1.0.0, corrected to them), in the DFT code, 12 runs (70 atoms): 14 to 27 s each on one H100.", "r²SCAN+rVV10 points that relax a cluster, with the search for lower states (first steps chosen on PET-MAD-S v1.6.0, corrected to them), in the DFT code, 2 runs (70 atoms): 23 s each on one H100.", "r²SCAN+rVV10 points that relax a cluster, with the search for lower states (first steps chosen on PET-OMat-S v1.0.0, corrected to them), in the DFT code, 2 runs (70 atoms): 21 s each on one H100.", "RPBE points that relax a cluster, with the search for lower states (first steps chosen on PET-MAD-S v1.6.0, corrected to them), in the DFT code (70 atoms): 21 s on one H100.", "PBEsol points that relax a cluster, with the search for lower states (first steps chosen on PET-MAD-S v1.6.0, corrected to them), in the DFT code (70 atoms): 22 s on one H100.", "r²SCAN+rVV10 single points of a cluster lifted off its slab, with the search for lower states, in the DFT code, 2 runs (6 atoms): 10 to 11 s each on one H100.", "RPBE points that relax a cluster, with the search for lower states (first steps chosen on PET-OMat-S v1.0.0, corrected to them), in the DFT code (70 atoms): 21 s on one H100.", "PBEsol points that relax a cluster, with the search for lower states (first steps chosen on PET-OMat-S v1.0.0, corrected to them), in the DFT code (70 atoms): 18 s on one H100."]}